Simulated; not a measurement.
{"property": "local vibrational modes of a defect", "host": "orthorhombic Si₂N₂O", "formula": "Si2N2O", "defect": "Al on a site of Si paired with Al on a site of Si", "symbol": "Al_Si–Al_Si", "charge": "-1", "space_group_of_the_host": "Cmc2_1", "series": ["Local modes of Al on a site of Si paired with another defect, in orthorhombic Si₂N₂O", "Local modes of Al_Si–Al_Si in orthorhombic Si₂N₂O, by charge", "Local modes of Al_Si–Al_Si(-1) across hosts"], "method": "Every value is calculated by DFT, and not measured, in the plane-wave PAW program VASP 6.6.1, and is in the meta-GGA r²SCAN unless it's under another method's name. The cell has 80 sites, on the lattice of r²SCAN in our DFT code, with one mean-value k-point, a cutoff of 500 eV and the PAW files Al, N_GW_new, O_GW_new and Si. Its charge has a uniform background, and its forces no correction for that. Each run began with a rough one in PBEsol, from neutral atoms, whose mismatch in charge can set off a BRMIX warning there. The form and spin that it starts from were the lowest at this charge in HSE06, in a search of many sites, shapes and spins in our DFT code, on an earlier build, in which this charge is stable for some Fermi levels. That leaves out states whose carrier spreads into the host's bands. Such a search misses a lower form in about 4% of cases. r²SCAN relaxed that start, and moved the light atom (Al#1) by ±0.02 Å along three axes. The other force constants began as the perfect supercell's in r²SCAN, with guessed springs for new bonds. Those that a local mode needs were then calculated, by further moves along it, until at least 95% of it lay along calculated moves. That analysis is by our own code. To compare methods, the screened hybrid HSE06 and the GGAs PBEsol and RPBE were each set to relax the defect in that cell, and to move one light atom there along its stiffest axis. As a check, r²SCAN did the same in a larger cell, of 160 sites. All keep that one lattice. Each method's own would change its values. There is no dispersion term, spin–orbit coupling, temperature or zero-point expansion of the lattice.", "lab_check": "For modes of heavier atoms, r²SCAN passed a check against 45 measured lines in semiconductors, with none in an oxide. It found no mode for one. Its harmonic values of the rest were 2.0% off on average and 9% at worst, and its changes between defects in one host were 8% off, with the right sign in 269 of the 270 that were over 3%. HSE06 was about 2% off, and PBEsol and RPBE 3 to 4% too low. Over both H and heavier atoms, 45 isotope shifts were 4.6% off. Most of the measured lines were read in abstracts, reviews and tables, and no mode in a gap of the host's bands was among them.", "known_error": "In 95 defects in oxides, nitrides and other crystals with wide gaps, a cell of about twice this size changed local modes by 0.5% on average and 2.6% at most, but for one that relaxed otherwise. A 2×2×2 k-mesh changed those of about 120 defects by 0.2% on average and 3% at most. Harder PAW files at 950 eV changed 115 defects' modes by 0.5% on average and 7% at most. Moving every atom changed three defects' by at most 0.2%. A mode near a band's edge can count as local in one cell and not in another, and one can be missed if it's weakly localised, above all in a gap, or if it lies mostly on a displaced neighbour. Under 1,000 cm⁻¹ HSE06's values, which come from its forces, are now and then rough. ", "definitions": "A local mode here lies outside the perfect crystal's phonon bands (over 1% above their top, or in a gap and 2.5% clear of them), and has at least 30% of its kinetic energy on the light atoms and their neighbours. The defect's other atoms may have modes of their own, which are given apart, and only where they were calculated and lie over 2% above the bands. The point group is that of the atoms within about 3 Å of the defect, to 0.05 Å. Modes that it makes degenerate are given as one, at their mean, since the cell's shape and its k-points can split them, and can lower the point group too. Wavenumbers are harmonic unless they're called anharmonic, and are for each element's commonest isotope. Whether a mode shows in infrared absorption or Raman scattering isn't calculated. A light atom's force constants and own wavenumbers are with every other atom held, along its three principal axes, and aren't lines of a spectrum. Its quartiles are those of the wavenumbers among which its kinetic energy along that axis is shared once all atoms move. Inside the host's bands these are rough, since they rest mostly on the perfect crystal's force constants, and are no sharp lines. A small v is a vacancy.", "structure_in_r²SCAN": {"shape": "One Al lies on a 4-fold site of Si, with 1 O at 1.70 Å and 3 N at 1.81 to 1.86 Å. One Al lies on a 4-fold site of Si, with 1 O at 1.70 Å and 3 N at 1.82 to 1.87 Å. Those two atoms are 3.23 Å apart.", "point_group": "C1", "atoms_Å": {"Al#1": "0.000 0.000 0.000", "O#2": "-1.621 0.367 0.364", "N#3": "0.433 -0.243 -1.749", "N#4": "1.116 1.172 0.833", "N#5": "0.435 -1.599 0.869", "Al#6": "1.485 -2.865 0.008"}, "largest_force_left_eV/Å": 0.01}, "electrons_in_r²SCAN": {"net_spin_μB": 1, "moments_in_the_atoms'_spheres_μB": {"N#4": 0.05, "N#5": 0.53}, "least_gap_within_one_spin_at_the_k_point_eV": 0.7, "energies_of_other_net_spins_above_it_unrelaxed_eV": {"3 μB": 6.16}}, "top_of_the_host's_phonon_bands_in_r²SCAN": "1209 cm⁻¹, from the force constants of a perfect cell of 160 sites. Those lack the long-range field of the longest longitudinal optical waves, which may lie higher, or in a gap. Without that field a gap among the optical bands can also close, and a mode in it then isn't listed.", "local_modes": "In r²SCAN none was found about Al#1, whose motion is shared among the host's own modes, or only weakly localised.", "light_atoms_in_r²SCAN": [{"atom": "Al#1", "neighbours_Å": {"O#2": 1.701, "N#3": 1.818, "N#4": 1.82, "N#5": 1.871}, "principal_axes": [{"axis": "-0.89 0.15 0.44", "force_constant_eV/Å²": 34.8, "own_wavenumber_cm⁻¹": 592, "quartiles_cm⁻¹": [280, 540, 700]}, {"axis": "0.46 0.34 0.82", "force_constant_eV/Å²": 27.5, "own_wavenumber_cm⁻¹": 526, "quartiles_cm⁻¹": [310, 420, 640]}, {"axis": "0.03 -0.93 0.37", "force_constant_eV/Å²": 19.9, "own_wavenumber_cm⁻¹": 448, "quartiles_cm⁻¹": [290, 370, 450]}]}], "own_wavenumber_of_Al#1_along_its_stiffest_axis": {"by_method_cm⁻¹": {"r²SCAN": 592, "HSE06": 596, "PBEsol": 565, "RPBE": 563, "r²SCAN in the larger cell": 591}, "methods'_range_as_%_of_their_mean": 5.5}, "bonds_by_method_Å": {"Al#1–O#2": {"r²SCAN": 1.701, "HSE06": 1.697, "PBEsol": 1.713, "RPBE": 1.72, "r²SCAN in the larger cell": 1.702}}, "host_crystal": {"primitive_cell_Å": ["0.0000 0.0000 4.8559", "4.4423 2.7505 0.0000", "-4.4423 2.7505 0.0000"], "supercell_matrices": {"80 sites": [[0, 2, 0], [1, -1, -2], [-2, 1, 0]]}}, "run_times": ["r²SCAN relaxation, force constants and local modes, in VASP, in the small cell (80 atoms): 5,720 s on 16 vCPUs (AMD EPYC).", "HSE06 relaxation and displacements, in VASP, in the small cell (80 atoms): 1,085 s on 32 vCPUs (Intel Xeon).", "PBEsol relaxation and displacements, in VASP, in the small cell (80 atoms): 364 s on 16 vCPUs (AMD EPYC).", "RPBE relaxation and displacements, in VASP, in the small cell (80 atoms): 632 s on 16 vCPUs (AMD EPYC).", "r²SCAN relaxation and displacements, in VASP, in the main cell (160 atoms): 2,196 s on 32 vCPUs (AMD EPYC).", "r²SCAN single point at another spin, in VASP, in the small cell (80 atoms): 101 s on 16 vCPUs (Intel Xeon)."]}